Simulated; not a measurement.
{"formula": "TiPd5Sn", "space_group": "P4/mmm", "property": "Bader charges", "method": {"name": "r²SCAN, with Bader's analysis of the density", "program": "our DFT code", "known_error": "In our tests on over 100 crystals, our DFT code's and VASP's mean charges of an element differed by 0.01 e in the median, and by about 0.3 e at most, in perchlorates, where our DFT code's match a calculation with all the electrons."}, "notes": ["A Bader charge is not an oxidation state: in a salt it's usually smaller, and in an alloy it also counts how the atoms share the space.", "Our own script averages the atoms' charges, and gives any maximum of the density on a bond between two like atoms of a non-metal or metalloid to those atoms.", "Electrons between the atoms, as in an electride, count as an atom's unless the density has a maximum there.", "The values leave out spin–orbit coupling."], "structure": {"cell": {"a": 3.961, "c": 7.401}, "sites": [["Ti", "1a", 0, 0, 0], ["Pd", "1c", 0.5, 0.5, 0], ["Pd", "4i", 0, 0.5, 0.2534], ["Sn", "1d", 0.5, 0.5, 0.5]], "relaxed_in": "r²SCAN", "starting_structure": "a guess, made by putting other elements into a structure that a learned potential had relaxed, and scaling its cell"}, "values": {"mean_charges_e": {"Ti": 1.6, "Pd": -0.46, "Sn": 0.68}, "mean_basin_volumes_Å3": {"Ti": 9.6, "Pd": 17.7, "Sn": 18.3}}, "ground_state": {"method": "r²SCAN", "program": "our DFT code", "energy_above_hull_meV_per_atom": 27, "magnetic_order": "none"}, "run_times": {"this_property": ["Our DFT code, r²SCAN single point with Bader charges (7 atoms, 810 k-points): 19 s on 4 vCPUs (AMD EPYC)."]}}